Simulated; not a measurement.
{"material": "Fd-3m NdPt₂(110) on Amm2 KNbO₃(010)", "family": "metals on semiconductors and insulators", "design": {"substrate": "KNbO3", "film": "NdPt2", "fit": 1}, "method": "One abrupt interface between two stoichiometric slabs in vacuum, at 0 K, with the film strained to the substrate. Indices are on the axes of each space group's standard setting. Each crystal was relaxed beforehand in r²SCAN+rVV10 in VASP. The learned potential PET-MAD ranked its faces and endings, and with D3 chose the arrangement, and but for magnetic metals and some other magnets set the film's thinning and inner displacements and each slab's far face, which DFT holds as they are. r²SCAN+rVV10 in our DFT code (PAW, 480 eV, dipole correction) relaxed up to 6 Å on each side of the interface, and the same atoms of each slab alone, for up to three pairs of endings. The values are those of the pair with the highest work of separation less the cost of its two cuts, which is the potential's less what the bare slabs gain in DFT. Band edges are those of the unstrained bulk crystals in HSE06, plus any spin–orbit shift from r²SCAN in VASP, lined up by the atoms' potentials in each slab's middle, and followed to the interface along any field there.", "check_against_measurements": {"summary": "The barriers were compared with published measurements on 249 pairs, whatever face was measured and with a pair's two barriers related by its measured gap, and were 0.45 eV off for electrons and 0.53 for holes (root mean square), with the largest misses on wide gaps. Their differences between two substrates under one metal beat predicting none, though for electrons only narrowly without the gaps of over 5 eV, but those between two metals on one substrate didn't: they were 0.44 eV off against 0.38, though 70% of those measured at 0.2 eV or more had the right sign. The works were compared with those of 62 pairs, mostly from liquid drops on ceramics or glass and then raised by 28% (the median by which the solid metals' calculated surface energies exceed their liquids' measured surface tensions), and were 0.76 J/m² too high on average, most of all on nitrides, SiC and diamond, and their differences were worse than predicting none (1.04 against 0.54 J/m²). The dipole is unchecked. Where two metals' barriers were calculated to differ by 0.65 eV or more, the measured difference was typically a third of that, so a ranking of metals is the calculation's, and may not hold in real contacts. The 25 electron barriers that were calculated at 0.6 eV or less, with 1.5 eV or more for holes, were 0.5 eV too low on average. About a fifth of the library was added after this comparison: most of its magnets, ordered alloys and semimetals, every crystal of over 24 atoms, and those with Pr, Nd or a noble gas. Eleven electron barriers with those metals, seven of them Cr's, were then 0.77 eV off, or 0.43 without Cr on BN, which was 2.2 eV too low. Three more were stopped unfinished.", "properties": {"electron barrier": {"bar": "missed, with an error in a change of substrate of 0.63 eV, against a bar of 0.40 and 1.31 for predicting no change", "least_change_taken_as_resolved": "0.65 eV"}, "hole barrier": {"bar": "missed, with an error in a change of substrate of 0.80 eV, against a bar of 0.40 and 1.71 for predicting no change", "least_change_taken_as_resolved": "0.8 eV"}}, "failed": {"a barrier's change between two metals on one substrate": "an error of 0.44 eV, against a bar of 0.40 and 0.38 for predicting no change", "work of separation": "an error in a change of 1.04 J/m², against a bar of 0.45 and 0.54 for predicting no change"}}, "known_limit": "Against measurements of liquid metals on crystals with a gap, this method's works of separation did worse than predicting no change. They are those of ideal, clean faces, and can be many times the measured ones, above all on diamond, SiC and nitrides.", "warnings": ["The 4f electrons of Nd are held in the core, as for a trivalent atom, by pslibrary's PAW files with an added f projector that was set by agreement with VASP.", "Nothing tests how far the two crystals would react in time, or whether this interface could be grown. Other faces, endings or oxygen contents can give very different values."], "caution": "Some of these results are doubtful; see the notes after them.", "substrate": {"formula": "KNbO3", "space_group": "Amm2", "lattice_lengths_A": [3.965, 5.683, 5.701], "face": "(010)", "cells_in_the_ending": 1, "outer_planes_before_relaxing": "O, KNbO at 1.4 Å, O₂ at 2.8 Å (the cut goes through a plane of O₂, and leaves it partly filled, with O)", "on_the_relaxed_bare_face": "each element's outermost atom lies at a depth of 0.0 Å for O, 0.9 Å for K and 1.4 Å for Nb", "hse06_gap_eV": 3.29, "r2scan_rvv10_gap_without_spin_orbit_coupling_eV": 2.38, "spin_orbit_coupling_included": true, "bare_ionisation_energy_eV": 7.57, "bare_electron_affinity_eV": 4.28}, "film": {"formula": "NdPt2", "space_group": "Fd-3m", "lattice_lengths_A": [7.74, 7.74, 7.74], "face": "(110)", "cells_in_the_ending": 1, "outer_planes_before_relaxing": "Pt, Nd₂Pt₂ at 1.4 Å, Pt₂ at 2.7 Å (the cut goes through a plane of Pt₂, and leaves it partly filled, with Pt)", "on_the_relaxed_bare_face": "each element's outermost atom lies at a depth of 0.0 Å for Pt and 1.1 Å for Nd", "note": "The lattice lengths are the unstrained crystal's, and the bare levels the strained film's.", "bare_work_function_eV": 3.99}, "fit": "1 cell of NdPt₂(110) on 2 of KNbO₃(010), with [1-10] along [001], in 45.2 Å² and 100 atoms; the film is strained by +4.2% and +2.5% in the plane and −2.5% along its normal", "values": {"electron_barrier_eV": -0.08, "hole_barrier_eV": 3.37, "work_of_separation_J_per_m2": 1.53, "shortest_distance_across_A": 2.29, "interface_dipole_eV": -0.21}, "standard_errors": {"electron_barrier_eV": 0.2, "hole_barrier_eV": 0.2, "interface_dipole_eV": 0.2}, "definitions": {"electron_barrier_eV": "The substrate's conduction edge less the Fermi level.", "hole_barrier_eV": "The Fermi level less the substrate's valence edge.", "work_of_separation_J_per_m2": "The energy to part the interface into two relaxed slabs, with the film still strained.", "shortest_distance_across_A": "The shortest distance between an atom of the substrate and one of the film.", "interface_dipole_eV": "How far joining raises the film's levels against the substrate's, from where a common vacuum level puts them.", "standard_errors": "Rough allowances for tied endings, a field in a slab, charge in r²SCAN's bands or a semimetal's gap on the k-mesh. They aren't statistical, and leave out the method's own error."}, "search": ["the learned potential PET-MAD, with D3's dispersion, relaxed 30 placings of 3 pairs of endings, and has a work of separation of 1.63 J/m² for this one", "KNbO₃ ends, before relaxing and in one cell of its face, in O, KNbO at 1.4 Å, O₂ at 2.8 Å (the cut goes through a plane of O₂, and leaves it partly filled, with O)", "NdPt₂ ends, before relaxing and in one cell of its face, in Pt, Nd₂Pt₂ at 1.4 Å, Pt₂ at 2.7 Å (the cut goes through a plane of Pt₂, and leaves it partly filled, with Pt)", "the potential has no spin, and was given La in place of Nd"], "other_endings": ["in the same DFT with NdPt₂ ending in Pt₂, Nd₂Pt₂ at 1.4 Å, Pt₂ at 2.7 Å, which ranks 0.12 J/m² behind: electron barrier −0.07 eV, hole barrier 3.36 eV, dipole −0.01 eV and work of separation 1.38 J/m², with a bare work function of 4.20 eV for NdPt₂ and Pt–O nearest across (its joined cell's furthest atom, of Nd, moved 1.11 Å; less sure, for charge in r²SCAN's own bands and a negative barrier)", "in the same DFT with NdPt₂ ending in Nd₂Pt₂, Pt₂ at 1.4 Å, Nd₂Pt₂ at 2.7 Å, which ranks 0.18 J/m² behind: electron barrier −0.23 eV, hole barrier 3.52 eV, dipole −0.82 eV and work of separation 1.40 J/m², with a bare work function of 3.23 eV for NdPt₂ and Nd–O nearest across (its joined cell's furthest atom, of Nd, moved 0.60 Å; less sure, for charge in r²SCAN's own bands and a negative barrier)"], "bonding": "shortest distance across 2.29 Å (Nd–O, the film's atom first); contacts within 1.17 times their covalent radii and 0.7 Å of both atoms' shortest: Nd–O 8.8 per nm² at 2.29–2.49 Å, Pt–Nb 2.2 per nm² at 2.62 Å", "structure": {"cell_A": [[0.0, 5.701, 0.0], [-7.931, 0.0, 0.0], [0.0, 0.0, 48.0]], "symbols": "O K Nb O O O K Nb O O O K Nb O O O K Nb O O O K Nb O O O K Nb O O O K Nb O O O K Nb O O O K Nb O O O K Nb O O O K Nb O O O K Nb O O O K Nb O O O K Nb O O Pt Nd Nd Pt Pt Pt Pt Nd Nd Pt Pt Pt Pt Nd Nd Pt Pt Pt Pt Nd Nd Pt Pt Pt Pt Nd Nd Pt Pt Pt", "substrate_atoms": 70, "positions_from_the_learned_potential_A": [[-1.98, 1.57, 7.19], [-3.96, 0.03, 8.16], [-1.98, 2.7, 8.55], [-3.97, 3.1, 8.45], [-1.98, 1.57, 9.98], [-1.98, 4.51, 9.78], [-3.96, 2.86, 11.34], [-1.97, 5.6, 11.29], [-3.97, 0.09, 11.32], [-1.98, 4.35, 12.71], [-1.98, 1.5, 12.73], [-3.97, 5.68, 14.14], [-1.98, 2.76, 14.14], [-3.97, 2.94, 14.14], [-1.98, 1.5, 15.55], [-1.98, 4.35, 15.58], [-3.97, 2.83, 16.98], [-1.98, 5.61, 16.98], [-3.97, 0.09, 16.98], [-1.98, 4.35, 18.39], [-1.98, 1.5, 18.42], [-3.97, 5.68, 19.83], [-1.98, 2.76, 19.83], [-3.97, 2.94, 19.83], [-1.98, 1.45, 21.27], [-1.97, 4.3, 21.34], [-3.99, 2.88, 22.61], [-1.99, 5.66, 22.61], [-3.96, 0.06, 22.71], [-1.99, 4.5, 24.25], [-2.08, 1.6, 24.05], [-3.87, 0.13, 25.49], [-1.92, 2.86, 25.36], [-3.97, 3.33, 25.8], [-2.21, 1.83, 26.87], [-5.95, 1.57, 7.19], [-7.93, 0.03, 8.16], [-5.95, 2.7, 8.55], [-0.0, 3.1, 8.45], [-5.95, 1.57, 9.98], [-5.95, 4.51, 9.78], [-7.93, 2.86, 11.34], [-5.93, 5.6, 11.29], [-0.0, 0.09, 11.32], [-5.95, 4.35, 12.71], [-5.95, 1.5, 12.73], [0.0, 5.68, 14.14], [-5.95, 2.76, 14.14], [0.0, 2.94, 14.14], [-5.95, 1.5, 15.55], [-5.95, 4.35, 15.58], [0.0, 2.83, 16.98], [-5.95, 5.61, 16.98], [0.0, 0.09, 16.98], [-5.95, 4.35, 18.39], [-5.95, 1.5, 18.42], [0.0, 5.68, 19.83], [-5.95, 2.76, 19.83], [0.0, 2.94, 19.83], [-5.95, 1.47, 21.29], [-5.96, 4.33, 21.35], [-7.89, 2.88, 22.64], [-5.96, 5.68, 22.67], [-0.0, 0.1, 22.77], [-5.95, 4.39, 24.23], [-5.89, 1.53, 24.19], [-0.03, 0.14, 25.59], [-5.85, 2.88, 25.49], [-0.01, 2.93, 25.48], [-5.48, 1.43, 26.97], [-6.71, 3.23, 40.81], [-4.04, 3.22, 39.84], [-6.47, 0.38, 39.93], [-1.32, 1.77, 39.3], [-1.31, 4.66, 39.3], [-3.55, 0.36, 38.62], [-7.2, 3.21, 38.25], [-0.27, 0.36, 36.88], [-2.3, 3.21, 36.88], [-5.23, 4.63, 37.0], [-5.24, 1.78, 37.0], [-7.19, 3.21, 35.59], [-3.26, 0.35, 35.68], [-4.29, 3.21, 34.27], [-6.2, 0.36, 34.27], [-1.28, 1.79, 34.27], [-1.28, 4.63, 34.27], [-3.26, 0.37, 32.94], [-7.24, 3.19, 32.91], [-0.29, 0.36, 31.66], [-2.38, 3.2, 31.53], [-5.24, 4.65, 31.64], [-5.22, 1.79, 31.6], [-7.06, 3.24, 30.23], [-3.4, 0.34, 30.11], [-3.88, 2.76, 28.27], [-6.29, 0.26, 28.79], [-1.12, 1.63, 29.25], [-1.39, 4.55, 29.18], [-7.26, 3.44, 27.66]], "relaxed_positions_A": [[-1.98, 1.57, 7.19], [-3.96, 0.03, 8.16], [-1.98, 2.7, 8.55], [-3.97, 3.1, 8.45], [-1.98, 1.57, 9.98], [-1.98, 4.51, 9.78], [-3.96, 2.86, 11.34], [-1.97, 5.6, 11.29], [-3.97, 0.09, 11.32], [-1.98, 4.35, 12.71], [-1.98, 1.5, 12.73], [-3.97, 5.68, 14.14], [-1.98, 2.76, 14.14], [-3.97, 2.94, 14.14], [-1.98, 1.5, 15.55], [-1.98, 4.35, 15.58], [-3.97, 2.83, 16.98], [-1.98, 5.61, 16.98], [-3.97, 0.09, 16.98], [-1.98, 4.35, 18.39], [-1.98, 1.5, 18.42], [-3.97, 5.68, 19.83], [-1.98, 2.76, 19.83], [-3.97, 2.94, 19.83], [-1.98, 1.45, 21.25], [-1.97, 4.3, 21.33], [-4.0, 2.88, 22.61], [-1.98, 5.66, 22.61], [-3.97, 0.06, 22.7], [-2.01, 4.5, 24.24], [-2.09, 1.59, 24.03], [-3.9, 0.14, 25.51], [-1.92, 2.85, 25.34], [-3.97, 3.33, 25.81], [-2.21, 1.86, 26.88], [-5.95, 1.57, 7.19], [-7.93, 0.03, 8.16], [-5.95, 2.7, 8.55], [-0.0, 3.1, 8.45], [-5.95, 1.57, 9.98], [-5.95, 4.51, 9.78], [-7.93, 2.86, 11.34], [-5.93, 5.6, 11.29], [-0.0, 0.09, 11.32], [-5.95, 4.35, 12.71], [-5.95, 1.5, 12.73], [0.0, 5.68, 14.14], [-5.95, 2.76, 14.14], [0.0, 2.94, 14.14], [-5.95, 1.5, 15.55], [-5.95, 4.35, 15.58], [0.0, 2.83, 16.98], [-5.95, 5.61, 16.98], [0.0, 0.09, 16.98], [-5.95, 4.35, 18.39], [-5.95, 1.5, 18.42], [0.0, 5.68, 19.83], [-5.95, 2.76, 19.83], [0.0, 2.94, 19.83], [-5.95, 1.47, 21.27], [-5.97, 4.34, 21.33], [-7.89, 2.86, 22.64], [-5.94, 5.68, 22.66], [-0.02, 0.09, 22.76], [-5.93, 4.37, 24.2], [-5.92, 1.49, 24.19], [-0.02, 0.14, 25.57], [-5.85, 2.89, 25.48], [-0.03, 2.92, 25.44], [-5.5, 1.46, 27.0], [-6.67, 3.2, 40.68], [-4.0, 3.19, 39.71], [-6.43, 0.34, 39.8], [-1.28, 1.73, 39.17], [-1.27, 4.63, 39.17], [-3.51, 0.33, 38.49], [-7.16, 3.18, 38.12], [-0.24, 0.33, 36.75], [-2.26, 3.18, 36.75], [-5.19, 4.6, 36.87], [-5.2, 1.75, 36.87], [-7.15, 3.18, 35.46], [-3.22, 0.32, 35.56], [-4.25, 3.18, 34.15], [-6.16, 0.33, 34.15], [-1.24, 1.75, 34.15], [-1.24, 4.6, 34.14], [-3.22, 0.34, 32.83], [-7.22, 3.13, 32.81], [-0.27, 0.32, 31.57], [-2.32, 3.15, 31.47], [-5.22, 4.61, 31.59], [-5.2, 1.77, 31.53], [-7.06, 3.24, 30.2], [-3.38, 0.3, 30.05], [-3.88, 2.76, 28.24], [-6.23, 0.26, 28.8], [-1.12, 1.67, 29.18], [-1.32, 4.57, 29.14], [-7.21, 3.48, 27.63]], "largest_force_eV_per_A": 0.022}, "notes_on_the_results": {"warnings": ["KNbO₃'s bare levels, and so the dipole, are those of its partly filled plane, and may be far from a real surface's. So may the line-up, where the crystals hardly bond.", "The Fermi level has reached r²SCAN's own conduction band, whose carriers hold it back, so the barriers are less sure. The edges are read just behind the relaxed atoms.", "A negative barrier's size isn't reliable, since the edges were corrected after the charge had settled, and the k-mesh misses the band's extremum. It means that there is little or no barrier, and that the other is about the gap."]}, "run_times": ["structure search with the learned potential PET-MAD and D3 (100 atoms): 250 s on 16 vCPUs (Intel Xeon).", "r²SCAN+rVV10 potentials and edges of a bulk crystal in our DFT code (5 atoms): 8 s on 16 vCPUs (Intel Xeon).", "HSE06 band edges of a bulk crystal in our DFT code (5 atoms): 6 s on 16 vCPUs (AMD EPYC).", "r²SCAN+rVV10 relaxation of a slab in our DFT code, 7 runs (30 to 100 atoms): 71 to 322 s each on 16 vCPUs (AMD EPYC, Intel Xeon).", "r²SCAN+rVV10 single point of a slab in our DFT code, 7 runs (30 to 100 atoms): 30 to 201 s each on 16 vCPUs (AMD EPYC)."]}